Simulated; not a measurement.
{"series": "On oxides, TiF₄ hands one F to a metal atom, while the rest of it bonds to an O atom", "what_changes": "the surface", "about": "These values are gathered from the members' own records, and the series may have further members that aren't given here. A pair of members is compared in the methods that have both. The methods disagree on it if two put it in opposite orders, each by more than any stated margin, and it's otherwise too close to tell if one is within that margin. Signs are counted likewise. A percentage is null where the mean size is within the margin. Agreement between methods doesn't show that they're right.", "quantities": [{"quantity": "the barrier from the lowest earlier minimum on the surface to the saddle, in eV", "methods_and_checks": ["A model of a step in thermal atomic layer etching. Materials and reagents are varied systematically, so this pair needn't be a known or workable etch. A star marks what is bound to the surface. Each gas is the one written molecule, though some would condense or form dimers, as those of Al and Ga do strongly. Plane-wave PAW DFT on slabs in the DFT code, with no zero-point terms. A learned potential proposed the structures, r²SCAN+rVV10 converged them, and any other method is a single point on those. This sort of step hasn't been checked against measurements on surfaces. RPBE has no dispersion term, so can put a state that dispersion binds, as it does a large adsorbed molecule, far too high. The methods' agreement is therefore also counted without it. A search with twice the effort and another seed led DFT to a highest saddle or a product over 0.1 eV lower in 8 of 28 repeated cases (by up to 1.19 eV), and to another sort of outcome in 3. On bare oxides alone, it found a lower one in 4 of 7. Products in which the halogen has also taken the site of one of the surface's O weren't sought, so the series leave out the few that turned up. "], "members": [{"member": "amorphous SiO₂ with 1.4 free OH per nm²", "note": "O* + TiF₄ → O–TiF₃* + F*. Ti goes to a bridging O of the same Si atom. The Ti–O bond is already made at the path's start, and its forming may have a barrier. No path was converged up to one of its minima, so a higher saddle may lie there. The reacting Si is in a strained three-membered ring, so it's probably more reactive than most of a silica surface. It's on the prepared surface, which can rebuild to a lower form. Its own record lists a doubt. It counts from the gas bound at another site.", "r²SCAN+rVV10": 0.64, "HSE06-D3(BJ)": 0.74, "rev-vdW-DF2": 0.72, "RPBE": 0.73, "ωB97M-V": 0.69}, {"member": "bare MgO(100)", "note": "O* + TiF₄ → O–TiF₃* + F*. Ti goes to a bridging O of the same Mg atom. The Ti–O bond is already made at the path's start, and its forming may have a barrier. Its path's highest saddle is another motion's."}, {"member": "bare amorphous Al₂O₃", "note": "O* + TiF₄ → O–TiF₃* + F*. Ti goes to a bridging O of the same Al atom. The Ti–O bond is already made at the path's start, and its forming may have a barrier. Its own record lists a doubt. ", "r²SCAN+rVV10": 0.35, "HSE06-D3(BJ)": 0.28, "rev-vdW-DF2": 0.29, "RPBE": 0.23, "ωB97M-V": 0.33}, {"member": "bare amorphous HfO₂", "note": "O* + TiF₄ → O–TiF₃* + F*. Ti goes to a bridging O of the same Hf atom. The Ti–O bond is already made at the path's start, and its forming may have a barrier. No path was converged up to one of its minima, so a higher saddle may lie there. Its own record lists a doubt.", "r²SCAN+rVV10": 0.9, "HSE06-D3(BJ)": 0.93, "rev-vdW-DF2": 0.89, "RPBE": 0.83, "ωB97M-V": 1.03}, {"member": "bare bixbyite In₂O₃(111)", "note": "No reliable value was found."}, {"member": "bare monoclinic HfO₂(-111)", "note": "O* + TiF₄ → O–TiF₃* + F*. Ti goes to a bridging O of the same Hf atom. The Ti–O bond is already made at the path's start, and its forming may have a barrier. Its own record lists a doubt. It counts from the gas bound at another site.", "r²SCAN+rVV10": 0.35, "HSE06-D3(BJ)": 0.27, "rev-vdW-DF2": 0.24, "RPBE": -0.06, "ωB97M-V": 0.33}, {"member": "bare monoclinic ZrO₂(-111)", "note": "O* + TiF₄ → O–TiF₃* + F*. Ti goes to a bridging O that isn't bonded to that Zr atom.", "r²SCAN+rVV10": 0.34, "HSE06-D3(BJ)": 0.36, "rev-vdW-DF2": 0.24, "RPBE": 0.1, "ωB97M-V": 0.34}, {"member": "bare rutile SnO₂(110)", "note": "O* + TiF₄ → O–TiF₃* + F*. Ti goes to a bridging O that isn't bonded to that Sn atom. The Ti–O bond is already made at the path's start, and its forming may have a barrier. Its path's highest saddle is another motion's."}, {"member": "bare rutile TiO₂(110)", "note": "No reliable value was found."}, {"member": "bare wurtzite ZnO(10-10)", "note": "O* + TiF₄ → O–TiF₃* + F*. Ti goes to a bridging O that isn't bonded to that Zn atom. The Ti–O bond is already made at the path's start, and its forming may have a barrier. The ligand lands beside the reacting atom. Its own record lists a doubt. Its saddle is very loose, or another motion's.", "r²SCAN+rVV10": 0.91, "HSE06-D3(BJ)": 0.83, "rev-vdW-DF2": 0.83, "RPBE": 0.66, "ωB97M-V": 0.91}, {"member": "bare α-Al₂O₃(0001)", "note": "O* + TiF₄ → O–TiF₃* + F*. Ti goes to a bridging O that isn't bonded to that Al atom. The Ti–O bond is already made at the path's start, and its forming may have a barrier.", "r²SCAN+rVV10": 0.14, "HSE06-D3(BJ)": 0.1, "rev-vdW-DF2": 0.08, "RPBE": -0.02, "ωB97M-V": 0.12}, {"member": "bare α-MoO₃(010)", "note": "O* + TiF₄ → O–TiF₃* + F*. Ti goes to a terminal O of the same Mo atom. HSE06-D3(BJ) is less sure here. Its own record lists a doubt.", "r²SCAN+rVV10": 0.93, "HSE06-D3(BJ)": 1.03, "rev-vdW-DF2": 0.89, "RPBE": 1.03, "ωB97M-V": 1.12}, {"member": "bare β-Ga₂O₃(010)", "note": "O* + TiF₄ → O–TiF₃* + F*. Ti goes to a bridging O of the same Ga atom. The Ti–O bond is already made at the path's start, and its forming may have a barrier. It's on the prepared surface, which can rebuild to a lower form. Its path's highest saddle is another motion's."}], "agreement": {"margin": 0.03, "all methods but RPBE": {"on_each_member's_sign": {"agree": 8, "disagree": 0}, "on_each_pair's_order": {"agree": 22, "disagree": 1, "too_close_to_tell": 5}}, "all methods": {"on_each_member's_sign": {"agree": 6, "disagree": 1, "too_close_to_tell": 1}, "on_each_pair's_order": {"agree": 20, "disagree": 3, "too_close_to_tell": 5}}, "HSE06-D3(BJ) against r²SCAN+rVV10": {"on_each_member's_sign": {"agree": 8, "disagree": 0}, "on_each_pair's_order": {"agree": 22, "disagree": 0, "too_close_to_tell": 6}, "mean_difference": -0.0025, "mean_absolute_difference_as_percent_of_the_mean_size": 11.4, "mean_absolute_difference_in_changes_between_members_as_percent_of_their_mean_size": 24.4}, "rev-vdW-DF2 against r²SCAN+rVV10": {"on_each_member's_sign": {"agree": 8, "disagree": 0}, "on_each_pair's_order": {"agree": 22, "disagree": 0, "too_close_to_tell": 6}, "mean_difference": -0.0475, "mean_absolute_difference_as_percent_of_the_mean_size": 11.8, "mean_absolute_difference_in_changes_between_members_as_percent_of_their_mean_size": 18.4}, "ωB97M-V against r²SCAN+rVV10": {"on_each_member's_sign": {"agree": 8, "disagree": 0}, "on_each_pair's_order": {"agree": 22, "disagree": 0, "too_close_to_tell": 6}, "mean_difference": 0.0388, "mean_absolute_difference_as_percent_of_the_mean_size": 9.4, "mean_absolute_difference_in_changes_between_members_as_percent_of_their_mean_size": 23.5}, "RPBE against r²SCAN+rVV10": {"on_each_member's_sign": {"agree": 6, "disagree": 1, "too_close_to_tell": 1}, "on_each_pair's_order": {"agree": 20, "disagree": 2, "too_close_to_tell": 6}, "mean_difference": -0.133, "mean_absolute_difference_as_percent_of_the_mean_size": 31.6, "mean_absolute_difference_in_changes_between_members_as_percent_of_their_mean_size": 56.4}}}, {"quantity": "the largest rise on the whole way from the reactants to the products, any desorption included, in eV", "methods_and_checks": ["A model of a step in thermal atomic layer etching. Materials and reagents are varied systematically, so this pair needn't be a known or workable etch. A star marks what is bound to the surface. Each gas is the one written molecule, though some would condense or form dimers, as those of Al and Ga do strongly. Plane-wave PAW DFT on slabs in the DFT code, with no zero-point terms. A learned potential proposed the structures, r²SCAN+rVV10 converged them, and any other method is a single point on those. This sort of step hasn't been checked against measurements on surfaces. RPBE has no dispersion term, so can put a state that dispersion binds, as it does a large adsorbed molecule, far too high. The methods' agreement is therefore also counted without it. A search with twice the effort and another seed led DFT to a highest saddle or a product over 0.1 eV lower in 8 of 28 repeated cases (by up to 1.19 eV), and to another sort of outcome in 3. On bare oxides alone, it found a lower one in 4 of 7. Products in which the halogen has also taken the site of one of the surface's O weren't sought, so the series leave out the few that turned up. "], "members": [{"member": "amorphous SiO₂ with 1.4 free OH per nm²", "note": "O* + TiF₄ → O–TiF₃* + F*. Ti goes to a bridging O of the same Si atom. The Ti–O bond is already made at the path's start, and its forming may have a barrier. No path was converged up to one of its minima, so a higher saddle may lie there. The reacting Si is in a strained three-membered ring, so it's probably more reactive than most of a silica surface. It's on the prepared surface, which can rebuild to a lower form. Its own record lists a doubt. It counts from the gas bound at another site.", "r²SCAN+rVV10": 0.64, "HSE06-D3(BJ)": 0.74, "rev-vdW-DF2": 0.72, "RPBE": 0.73, "ωB97M-V": 0.69}, {"member": "bare MgO(100)", "note": "O* + TiF₄ → O–TiF₃* + F*. Ti goes to a bridging O of the same Mg atom. The Ti–O bond is already made at the path's start, and its forming may have a barrier. Its path's highest saddle is another motion's."}, {"member": "bare amorphous Al₂O₃", "note": "O* + TiF₄ → O–TiF₃* + F*. Ti goes to a bridging O of the same Al atom. The Ti–O bond is already made at the path's start, and its forming may have a barrier. Its own record lists a doubt. ", "r²SCAN+rVV10": 0.35, "HSE06-D3(BJ)": 0.28, "rev-vdW-DF2": 0.29, "RPBE": 0.23, "ωB97M-V": 0.33}, {"member": "bare amorphous HfO₂", "note": "O* + TiF₄ → O–TiF₃* + F*. Ti goes to a bridging O of the same Hf atom. The Ti–O bond is already made at the path's start, and its forming may have a barrier. No path was converged up to one of its minima, so a higher saddle may lie there. Its own record lists a doubt.", "r²SCAN+rVV10": 0.9, "HSE06-D3(BJ)": 0.93, "rev-vdW-DF2": 0.89, "RPBE": 0.83, "ωB97M-V": 1.03}, {"member": "bare bixbyite In₂O₃(111)", "note": "No reliable value was found."}, {"member": "bare monoclinic HfO₂(-111)", "note": "O* + TiF₄ → O–TiF₃* + F*. Ti goes to a bridging O of the same Hf atom. The Ti–O bond is already made at the path's start, and its forming may have a barrier. Its own record lists a doubt. It counts from the gas bound at another site.", "r²SCAN+rVV10": 0.35, "HSE06-D3(BJ)": 0.27, "rev-vdW-DF2": 0.24, "RPBE": 0.07, "ωB97M-V": 0.33}, {"member": "bare monoclinic ZrO₂(-111)", "note": "O* + TiF₄ → O–TiF₃* + F*. Ti goes to a bridging O that isn't bonded to that Zr atom.", "r²SCAN+rVV10": 0.34, "HSE06-D3(BJ)": 0.36, "rev-vdW-DF2": 0.24, "RPBE": 0.1, "ωB97M-V": 0.34}, {"member": "bare rutile SnO₂(110)", "note": "O* + TiF₄ → O–TiF₃* + F*. Ti goes to a bridging O that isn't bonded to that Sn atom. The Ti–O bond is already made at the path's start, and its forming may have a barrier. Its path's highest saddle is another motion's."}, {"member": "bare rutile TiO₂(110)", "note": "No reliable value was found."}, {"member": "bare wurtzite ZnO(10-10)", "note": "O* + TiF₄ → O–TiF₃* + F*. Ti goes to a bridging O that isn't bonded to that Zn atom. The Ti–O bond is already made at the path's start, and its forming may have a barrier. The ligand lands beside the reacting atom. Its own record lists a doubt. Its saddle is very loose, or another motion's.", "r²SCAN+rVV10": 0.91, "HSE06-D3(BJ)": 0.83, "rev-vdW-DF2": 0.83, "RPBE": 0.66, "ωB97M-V": 0.91}, {"member": "bare α-Al₂O₃(0001)", "note": "O* + TiF₄ → O–TiF₃* + F*. Ti goes to a bridging O that isn't bonded to that Al atom. The Ti–O bond is already made at the path's start, and its forming may have a barrier.", "r²SCAN+rVV10": 0.14, "HSE06-D3(BJ)": 0.1, "rev-vdW-DF2": 0.08, "RPBE": -0.02, "ωB97M-V": 0.12}, {"member": "bare α-MoO₃(010)", "note": "O* + TiF₄ → O–TiF₃* + F*. Ti goes to a terminal O of the same Mo atom. HSE06-D3(BJ) is less sure here. Its own record lists a doubt.", "r²SCAN+rVV10": 0.93, "HSE06-D3(BJ)": 1.03, "rev-vdW-DF2": 0.89, "RPBE": 1.49, "ωB97M-V": 1.12}, {"member": "bare β-Ga₂O₃(010)", "note": "O* + TiF₄ → O–TiF₃* + F*. Ti goes to a bridging O of the same Ga atom. The Ti–O bond is already made at the path's start, and its forming may have a barrier. It's on the prepared surface, which can rebuild to a lower form. Its path's highest saddle is another motion's."}], "agreement": {"margin": 0.03, "all methods but RPBE": {"on_each_member's_sign": {"agree": 8, "disagree": 0}, "on_each_pair's_order": {"agree": 22, "disagree": 1, "too_close_to_tell": 5}}, "all methods": {"on_each_member's_sign": {"agree": 7, "disagree": 0, "too_close_to_tell": 1}, "on_each_pair's_order": {"agree": 21, "disagree": 2, "too_close_to_tell": 5}}, "HSE06-D3(BJ) against r²SCAN+rVV10": {"on_each_member's_sign": {"agree": 8, "disagree": 0}, "on_each_pair's_order": {"agree": 22, "disagree": 0, "too_close_to_tell": 6}, "mean_difference": -0.0025, "mean_absolute_difference_as_percent_of_the_mean_size": 11.4, "mean_absolute_difference_in_changes_between_members_as_percent_of_their_mean_size": 24.4}, "rev-vdW-DF2 against r²SCAN+rVV10": {"on_each_member's_sign": {"agree": 8, "disagree": 0}, "on_each_pair's_order": {"agree": 22, "disagree": 0, "too_close_to_tell": 6}, "mean_difference": -0.0475, "mean_absolute_difference_as_percent_of_the_mean_size": 11.8, "mean_absolute_difference_in_changes_between_members_as_percent_of_their_mean_size": 18.4}, "ωB97M-V against r²SCAN+rVV10": {"on_each_member's_sign": {"agree": 8, "disagree": 0}, "on_each_pair's_order": {"agree": 22, "disagree": 0, "too_close_to_tell": 6}, "mean_difference": 0.0388, "mean_absolute_difference_as_percent_of_the_mean_size": 9.4, "mean_absolute_difference_in_changes_between_members_as_percent_of_their_mean_size": 23.5}, "RPBE against r²SCAN+rVV10": {"on_each_member's_sign": {"agree": 7, "disagree": 0, "too_close_to_tell": 1}, "on_each_pair's_order": {"agree": 21, "disagree": 1, "too_close_to_tell": 6}, "mean_difference": -0.0588, "mean_absolute_difference_as_percent_of_the_mean_size": 38.8, "mean_absolute_difference_in_changes_between_members_as_percent_of_their_mean_size": 78.8}}}, {"quantity": "the saddle's energy from the gas, in eV", "methods_and_checks": ["A model of a step in thermal atomic layer etching. Materials and reagents are varied systematically, so this pair needn't be a known or workable etch. A star marks what is bound to the surface. Each gas is the one written molecule, though some would condense or form dimers, as those of Al and Ga do strongly. Plane-wave PAW DFT on slabs in the DFT code, with no zero-point terms. A learned potential proposed the structures, r²SCAN+rVV10 converged them, and any other method is a single point on those. This sort of step hasn't been checked against measurements on surfaces. RPBE has no dispersion term, so can put a state that dispersion binds, as it does a large adsorbed molecule, far too high. The methods' agreement is therefore also counted without it. A search with twice the effort and another seed led DFT to a highest saddle or a product over 0.1 eV lower in 8 of 28 repeated cases (by up to 1.19 eV), and to another sort of outcome in 3. On bare oxides alone, it found a lower one in 4 of 7. Products in which the halogen has also taken the site of one of the surface's O weren't sought, so the series leave out the few that turned up. "], "members": [{"member": "amorphous SiO₂ with 1.4 free OH per nm²", "note": "O* + TiF₄ → O–TiF₃* + F*. Ti goes to a bridging O of the same Si atom. The Ti–O bond is already made at the path's start, and its forming may have a barrier. No path was converged up to one of its minima, so a higher saddle may lie there. The reacting Si is in a strained three-membered ring, so it's probably more reactive than most of a silica surface. It's on the prepared surface, which can rebuild to a lower form. Its own record lists a doubt.", "r²SCAN+rVV10": -0.34, "HSE06-D3(BJ)": -0.21, "rev-vdW-DF2": -0.03, "RPBE": 0.72, "ωB97M-V": -0.25}, {"member": "bare MgO(100)", "note": "O* + TiF₄ → O–TiF₃* + F*. Ti goes to a bridging O of the same Mg atom. The Ti–O bond is already made at the path's start, and its forming may have a barrier. Its path's highest saddle is another motion's."}, {"member": "bare amorphous Al₂O₃", "note": "O* + TiF₄ → O–TiF₃* + F*. Ti goes to a bridging O of the same Al atom. The Ti–O bond is already made at the path's start, and its forming may have a barrier. Its own record lists a doubt. ", "r²SCAN+rVV10": -2.44, "HSE06-D3(BJ)": -2.37, "rev-vdW-DF2": -2.05, "RPBE": -1.17, "ωB97M-V": -2.29}, {"member": "bare amorphous HfO₂", "note": "O* + TiF₄ → O–TiF₃* + F*. Ti goes to a bridging O of the same Hf atom. The Ti–O bond is already made at the path's start, and its forming may have a barrier. No path was converged up to one of its minima, so a higher saddle may lie there. Its own record lists a doubt.", "r²SCAN+rVV10": -2.4, "HSE06-D3(BJ)": -2.32, "rev-vdW-DF2": -1.84, "RPBE": -0.73, "ωB97M-V": -2.3}, {"member": "bare bixbyite In₂O₃(111)", "note": "No reliable value was found."}, {"member": "bare monoclinic HfO₂(-111)", "note": "O* + TiF₄ → O–TiF₃* + F*. Ti goes to a bridging O of the same Hf atom. The Ti–O bond is already made at the path's start, and its forming may have a barrier. Its own record lists a doubt.", "r²SCAN+rVV10": -2.76, "HSE06-D3(BJ)": -2.7, "rev-vdW-DF2": -2.16, "RPBE": -0.96, "ωB97M-V": -2.74}, {"member": "bare monoclinic ZrO₂(-111)", "note": "O* + TiF₄ → O–TiF₃* + F*. Ti goes to a bridging O that isn't bonded to that Zr atom.", "r²SCAN+rVV10": -2.63, "HSE06-D3(BJ)": -2.58, "rev-vdW-DF2": -2.1, "RPBE": -0.77, "ωB97M-V": -2.67}, {"member": "bare rutile SnO₂(110)", "note": "O* + TiF₄ → O–TiF₃* + F*. Ti goes to a bridging O that isn't bonded to that Sn atom. The Ti–O bond is already made at the path's start, and its forming may have a barrier. Its path's highest saddle is another motion's."}, {"member": "bare rutile TiO₂(110)", "note": "No reliable value was found."}, {"member": "bare wurtzite ZnO(10-10)", "note": "O* + TiF₄ → O–TiF₃* + F*. Ti goes to a bridging O that isn't bonded to that Zn atom. The Ti–O bond is already made at the path's start, and its forming may have a barrier. The ligand lands beside the reacting atom. Its own record lists a doubt. Its saddle is very loose, or another motion's.", "r²SCAN+rVV10": -1.57, "HSE06-D3(BJ)": -1.47, "rev-vdW-DF2": -1.02, "RPBE": -0.08, "ωB97M-V": -1.55}, {"member": "bare α-Al₂O₃(0001)", "note": "O* + TiF₄ → O–TiF₃* + F*. Ti goes to a bridging O that isn't bonded to that Al atom. The Ti–O bond is already made at the path's start, and its forming may have a barrier.", "r²SCAN+rVV10": -4.42, "HSE06-D3(BJ)": -4.27, "rev-vdW-DF2": -3.89, "RPBE": -2.77, "ωB97M-V": -4.21}, {"member": "bare α-MoO₃(010)", "note": "O* + TiF₄ → O–TiF₃* + F*. Ti goes to a terminal O of the same Mo atom. HSE06-D3(BJ) is less sure here. Its own record lists a doubt.", "r²SCAN+rVV10": 0.39, "HSE06-D3(BJ)": 0.62, "rev-vdW-DF2": 0.62, "RPBE": 1.49, "ωB97M-V": 0.65}, {"member": "bare β-Ga₂O₃(010)", "note": "O* + TiF₄ → O–TiF₃* + F*. Ti goes to a bridging O of the same Ga atom. The Ti–O bond is already made at the path's start, and its forming may have a barrier. It's on the prepared surface, which can rebuild to a lower form. Its path's highest saddle is another motion's."}], "agreement": {"margin": 0.03, "all methods but RPBE": {"on_each_member's_sign": {"agree": 7, "disagree": 0, "too_close_to_tell": 1}, "on_each_pair's_order": {"agree": 27, "disagree": 0, "too_close_to_tell": 1}}, "all methods": {"on_each_member's_sign": {"agree": 7, "disagree": 1}, "on_each_pair's_order": {"agree": 25, "disagree": 2, "too_close_to_tell": 1}}, "HSE06-D3(BJ) against r²SCAN+rVV10": {"on_each_member's_sign": {"agree": 8, "disagree": 0}, "on_each_pair's_order": {"agree": 28, "disagree": 0}, "mean_difference": 0.109, "mean_absolute_difference_as_percent_of_the_mean_size": 5.1, "mean_absolute_difference_in_changes_between_members_as_percent_of_their_mean_size": 3.9}, "rev-vdW-DF2 against r²SCAN+rVV10": {"on_each_member's_sign": {"agree": 7, "disagree": 0, "too_close_to_tell": 1}, "on_each_pair's_order": {"agree": 28, "disagree": 0}, "mean_difference": 0.462, "mean_absolute_difference_as_percent_of_the_mean_size": 21.8, "mean_absolute_difference_in_changes_between_members_as_percent_of_their_mean_size": 8.8}, "ωB97M-V against r²SCAN+rVV10": {"on_each_member's_sign": {"agree": 8, "disagree": 0}, "on_each_pair's_order": {"agree": 27, "disagree": 0, "too_close_to_tell": 1}, "mean_difference": 0.101, "mean_absolute_difference_as_percent_of_the_mean_size": 5.3, "mean_absolute_difference_in_changes_between_members_as_percent_of_their_mean_size": 7.0}, "RPBE against r²SCAN+rVV10": {"on_each_member's_sign": {"agree": 7, "disagree": 1}, "on_each_pair's_order": {"agree": 26, "disagree": 2}, "mean_difference": 1.49, "mean_absolute_difference_as_percent_of_the_mean_size": 70.2, "mean_absolute_difference_in_changes_between_members_as_percent_of_their_mean_size": 21.4}}}, {"quantity": "the adsorption energy, in eV", "methods_and_checks": ["A model of a step in thermal atomic layer etching. Materials and reagents are varied systematically, so this pair needn't be a known or workable etch. A star marks what is bound to the surface. Each gas is the one written molecule, though some would condense or form dimers, as those of Al and Ga do strongly. Plane-wave PAW DFT on slabs in the DFT code, with no zero-point terms. A learned potential proposed the structures, r²SCAN+rVV10 converged them, and any other method is a single point on those. This sort of step hasn't been checked against measurements on surfaces. RPBE has no dispersion term, so can put a state that dispersion binds, as it does a large adsorbed molecule, far too high. The methods' agreement is therefore also counted without it. A search with twice the effort and another seed led DFT to a highest saddle or a product over 0.1 eV lower in 8 of 28 repeated cases (by up to 1.19 eV), and to another sort of outcome in 3. On bare oxides alone, it found a lower one in 4 of 7. Products in which the halogen has also taken the site of one of the surface's O weren't sought, so the series leave out the few that turned up. "], "members": [{"member": "amorphous SiO₂ with 1.4 free OH per nm²", "note": "O* + TiF₄ → O–TiF₃* + F*. The gas is bound as an adduct, by its Ti to the surface's O. The reacting Si is in a strained three-membered ring, so it's probably more reactive than most of a silica surface. It's on the prepared surface, which can rebuild to a lower form. Its own record lists a doubt.", "r²SCAN+rVV10": -0.98, "HSE06-D3(BJ)": -0.95, "rev-vdW-DF2": -0.75, "RPBE": -0.02, "ωB97M-V": -0.94}, {"member": "bare MgO(100)", "note": "O* + TiF₄ → O–TiF₃* + F*. The gas is bound as an adduct, by its Ti to the surface's O. Its own record lists a doubt.", "r²SCAN+rVV10": -2.5, "HSE06-D3(BJ)": -2.57, "rev-vdW-DF2": -1.93, "RPBE": -0.82, "ωB97M-V": -2.37}, {"member": "bare amorphous Al₂O₃", "note": "O* + TiF₄ → O–TiF₃* + F*. The gas is bound as an adduct, by its Ti to the surface's O. Its own record lists a doubt.", "r²SCAN+rVV10": -2.79, "HSE06-D3(BJ)": -2.65, "rev-vdW-DF2": -2.34, "RPBE": -1.4, "ωB97M-V": -2.62}, {"member": "bare amorphous HfO₂", "note": "O* + TiF₄ → O–TiF₃* + F*. The gas is bound as an adduct, by its Ti to the surface's O. A ligand has all but passed to the surface. Its own record lists a doubt.", "r²SCAN+rVV10": -3.3, "HSE06-D3(BJ)": -3.25, "rev-vdW-DF2": -2.72, "RPBE": -1.56, "ωB97M-V": -3.33}, {"member": "bare bixbyite In₂O₃(111)", "note": "O* + TiF₄ → O–TiF₃* + F*. The gas is bound as an adduct, by its Ti to the surface's O. The ligand lands beside the reacting atom. Its own record lists a doubt.", "r²SCAN+rVV10": -2.31, "HSE06-D3(BJ)": -2.26, "rev-vdW-DF2": -1.63, "RPBE": -0.59, "ωB97M-V": -2.34}, {"member": "bare monoclinic HfO₂(-111)", "note": "O* + TiF₄ → O–TiF₃* + F*. The gas is bound as an adduct, by its Ti to the surface's O. Its own record lists a doubt.", "r²SCAN+rVV10": -3.11, "HSE06-D3(BJ)": -2.98, "rev-vdW-DF2": -2.4, "RPBE": -0.9, "ωB97M-V": -3.08}, {"member": "bare monoclinic ZrO₂(-111)", "note": "O* + TiF₄ → O–TiF₃* + F*. The gas is bound as an adduct, by its Ti to the surface's O.", "r²SCAN+rVV10": -2.97, "HSE06-D3(BJ)": -2.94, "rev-vdW-DF2": -2.35, "RPBE": -0.86, "ωB97M-V": -3.01}, {"member": "bare rutile SnO₂(110)", "note": "O* + TiF₄ → O–TiF₃* + F*. The gas is bound as an adduct, by its Ti to the surface's O. A ligand has all but passed to the surface. Its own record lists a doubt.", "r²SCAN+rVV10": -2.21, "HSE06-D3(BJ)": -2.2, "rev-vdW-DF2": -1.7, "RPBE": -0.87, "ωB97M-V": -2.25}, {"member": "bare rutile TiO₂(110)", "note": "O* + TiF₄ → O–TiF₃* + F*. The gas is bound as an adduct, by its Ti to the surface's O. A ligand has all but passed to the surface. Its own record lists a doubt.", "r²SCAN+rVV10": -1.72, "HSE06-D3(BJ)": -1.6, "rev-vdW-DF2": -1.19, "RPBE": 0.27, "ωB97M-V": -1.62}, {"member": "bare wurtzite ZnO(10-10)", "note": "O* + TiF₄ → O–TiF₃* + F*. The gas is bound as an adduct, by its Ti to the surface's O. The ligand lands beside the reacting atom. Its own record lists a doubt.", "r²SCAN+rVV10": -2.48, "HSE06-D3(BJ)": -2.31, "rev-vdW-DF2": -1.85, "RPBE": -0.74, "ωB97M-V": -2.46}, {"member": "bare α-Al₂O₃(0001)", "note": "O* + TiF₄ → O–TiF₃* + F*. The gas is bound as an adduct, by its Ti to the surface's O.", "r²SCAN+rVV10": -4.55, "HSE06-D3(BJ)": -4.37, "rev-vdW-DF2": -3.98, "RPBE": -2.75, "ωB97M-V": -4.33}, {"member": "bare α-MoO₃(010)", "note": "O* + TiF₄ → O–TiF₃* + F*. HSE06-D3(BJ) is less sure here. Its own record lists a doubt.", "r²SCAN+rVV10": -0.54, "HSE06-D3(BJ)": -0.41, "rev-vdW-DF2": -0.27, "RPBE": 0.46, "ωB97M-V": -0.47}, {"member": "bare β-Ga₂O₃(010)", "note": "O* + TiF₄ → O–TiF₃* + F*. The gas is bound as an adduct, by its Ti to the surface's O. A ligand has all but passed to the surface. It's on the prepared surface, which can rebuild to a lower form. Its own record lists a doubt.", "r²SCAN+rVV10": -3.16, "HSE06-D3(BJ)": -2.99, "rev-vdW-DF2": -2.46, "RPBE": -1.31, "ωB97M-V": -3.09}], "agreement": {"margin": 0.03, "all methods but RPBE": {"on_each_member's_sign": {"agree": 13, "disagree": 0}, "on_each_pair's_order": {"agree": 73, "disagree": 2, "too_close_to_tell": 3}}, "all methods": {"on_each_member's_sign": {"agree": 10, "disagree": 2, "too_close_to_tell": 1}, "on_each_pair's_order": {"agree": 66, "disagree": 8, "too_close_to_tell": 4}}, "HSE06-D3(BJ) against r²SCAN+rVV10": {"on_each_member's_sign": {"agree": 13, "disagree": 0}, "on_each_pair's_order": {"agree": 76, "disagree": 0, "too_close_to_tell": 2}, "mean_difference": 0.0877, "mean_absolute_difference_as_percent_of_the_mean_size": 3.9, "mean_absolute_difference_in_changes_between_members_as_percent_of_their_mean_size": 7.5}, "rev-vdW-DF2 against r²SCAN+rVV10": {"on_each_member's_sign": {"agree": 13, "disagree": 0}, "on_each_pair's_order": {"agree": 75, "disagree": 1, "too_close_to_tell": 2}, "mean_difference": 0.542, "mean_absolute_difference_as_percent_of_the_mean_size": 21.6, "mean_absolute_difference_in_changes_between_members_as_percent_of_their_mean_size": 14.2}, "ωB97M-V against r²SCAN+rVV10": {"on_each_member's_sign": {"agree": 13, "disagree": 0}, "on_each_pair's_order": {"agree": 75, "disagree": 0, "too_close_to_tell": 3}, "mean_difference": 0.0546, "mean_absolute_difference_as_percent_of_the_mean_size": 3.0, "mean_absolute_difference_in_changes_between_members_as_percent_of_their_mean_size": 8.3}, "RPBE against r²SCAN+rVV10": {"on_each_member's_sign": {"agree": 10, "disagree": 2, "too_close_to_tell": 1}, "on_each_pair's_order": {"agree": 68, "disagree": 7, "too_close_to_tell": 3}, "mean_difference": 1.66, "mean_absolute_difference_as_percent_of_the_mean_size": 66.0, "mean_absolute_difference_in_changes_between_members_as_percent_of_their_mean_size": 37.8}}}, {"quantity": "the reaction energy, in eV", "methods_and_checks": ["A model of a step in thermal atomic layer etching. Materials and reagents are varied systematically, so this pair needn't be a known or workable etch. A star marks what is bound to the surface. Each gas is the one written molecule, though some would condense or form dimers, as those of Al and Ga do strongly. Plane-wave PAW DFT on slabs in the DFT code, with no zero-point terms. A learned potential proposed the structures, r²SCAN+rVV10 converged them, and any other method is a single point on those. This sort of step hasn't been checked against measurements on surfaces. RPBE has no dispersion term, so can put a state that dispersion binds, as it does a large adsorbed molecule, far too high. The methods' agreement is therefore also counted without it. A search with twice the effort and another seed led DFT to a highest saddle or a product over 0.1 eV lower in 8 of 28 repeated cases (by up to 1.19 eV), and to another sort of outcome in 3. On bare oxides alone, it found a lower one in 4 of 7. Products in which the halogen has also taken the site of one of the surface's O weren't sought, so the series leave out the few that turned up. "], "members": [{"member": "amorphous SiO₂ with 1.4 free OH per nm²", "note": "O* + TiF₄ → O–TiF₃* + F*. The reacting Si is in a strained three-membered ring, so it's probably more reactive than most of a silica surface. It's on the prepared surface, which can rebuild to a lower form. Its own record lists a doubt.", "r²SCAN+rVV10": -2.06, "HSE06-D3(BJ)": -2.0, "rev-vdW-DF2": -1.61, "RPBE": -0.85, "ωB97M-V": -1.97}, {"member": "bare MgO(100)", "note": "O* + TiF₄ → O–TiF₃* + F*. It's to the product of this one path. Its own record lists a doubt.", "r²SCAN+rVV10": -0.1, "HSE06-D3(BJ)": -0.23, "rev-vdW-DF2": 0.12, "RPBE": 0.75, "ωB97M-V": -0.02}, {"member": "bare amorphous Al₂O₃", "note": "O* + TiF₄ → O–TiF₃* + F*. It's to the lowest product that was found, and not the path's own. In that product the ligand is mainly on another metal atom than the reacting one. Its own record lists a doubt.", "r²SCAN+rVV10": -3.48, "HSE06-D3(BJ)": -3.38, "rev-vdW-DF2": -3.03, "RPBE": -2.11, "ωB97M-V": -3.36}, {"member": "bare amorphous HfO₂", "note": "O* + TiF₄ → O–TiF₃* + F*. It's to the lowest product that was found, and not the path's own. Its own record lists a doubt.", "r²SCAN+rVV10": -3.62, "HSE06-D3(BJ)": -3.63, "rev-vdW-DF2": -3.04, "RPBE": -1.99, "ωB97M-V": -3.6}, {"member": "bare bixbyite In₂O₃(111)", "note": "O* + TiF₄ → O–TiF₃* + F*. It's to the lowest product that was found, and not the path's own. In that product the ligand is mainly on another metal atom than the reacting one. Its own record lists a doubt.", "r²SCAN+rVV10": -2.08, "HSE06-D3(BJ)": -1.99, "rev-vdW-DF2": -1.47, "RPBE": -0.53, "ωB97M-V": -2.08}, {"member": "bare monoclinic HfO₂(-111)", "note": "O* + TiF₄ → O–TiF₃* + F*. It's to the lowest product that was found, and not the path's own. Its own record lists a doubt. r²SCAN+rVV10 chose that product, and in RPBE the path's own is lower.", "r²SCAN+rVV10": -3.01, "HSE06-D3(BJ)": -2.86, "rev-vdW-DF2": -2.32, "RPBE": -0.8, "ωB97M-V": -2.98}, {"member": "bare monoclinic ZrO₂(-111)", "note": "O* + TiF₄ → O–TiF₃* + F*. It's to the lowest product that was found, and not the path's own. In that product the ligand is mainly on another metal atom than the reacting one.", "r²SCAN+rVV10": -3.14, "HSE06-D3(BJ)": -3.13, "rev-vdW-DF2": -2.55, "RPBE": -1.19, "ωB97M-V": -3.19}, {"member": "bare rutile SnO₂(110)", "note": "O* + TiF₄ → O–TiF₃* + F*. Its own record lists a doubt.", "r²SCAN+rVV10": -2.15, "HSE06-D3(BJ)": -2.13, "rev-vdW-DF2": -1.57, "RPBE": -0.66, "ωB97M-V": -2.21}, {"member": "bare rutile TiO₂(110)", "note": "O* + TiF₄ → O–TiF₃* + F*. It's to the lowest product that was found, and not the path's own. Its own record lists a doubt.", "r²SCAN+rVV10": -1.77, "HSE06-D3(BJ)": -1.83, "rev-vdW-DF2": -1.41, "RPBE": -0.42, "ωB97M-V": -1.8}, {"member": "bare wurtzite ZnO(10-10)", "note": "O* + TiF₄ → O–TiF₃* + F*. The ligand lands beside the reacting atom. In its lowest product the halogen has also taken the site of an O, so its value isn't this step's alone."}, {"member": "bare α-Al₂O₃(0001)", "note": "O* + TiF₄ → O–TiF₃* + F*.", "r²SCAN+rVV10": -4.54, "HSE06-D3(BJ)": -4.42, "rev-vdW-DF2": -4.06, "RPBE": -3.02, "ωB97M-V": -4.37}, {"member": "bare α-MoO₃(010)", "note": "O* + TiF₄ → O–TiF₃* + F*. HSE06-D3(BJ) is less sure here. Its own record lists a doubt.", "r²SCAN+rVV10": 0.3, "HSE06-D3(BJ)": 0.58, "rev-vdW-DF2": 0.55, "RPBE": 1.47, "ωB97M-V": 0.65}, {"member": "bare β-Ga₂O₃(010)", "note": "O* + TiF₄ → O–TiF₃* + F*. In its product 2 of the slab's own bonds to O have also parted. It's on the prepared surface, which can rebuild to a lower form. It's to the lowest product that was found, and not the path's own. Its own record lists a doubt.", "r²SCAN+rVV10": -3.97, "HSE06-D3(BJ)": -3.9, "rev-vdW-DF2": -3.23, "RPBE": -2.25, "ωB97M-V": -3.94}], "agreement": {"margin": 0.03, "all methods but RPBE": {"on_each_member's_sign": {"agree": 11, "disagree": 1}, "on_each_pair's_order": {"agree": 63, "disagree": 2, "too_close_to_tell": 1}}, "all methods": {"on_each_member's_sign": {"agree": 11, "disagree": 1}, "on_each_pair's_order": {"agree": 62, "disagree": 4}}, "HSE06-D3(BJ) against r²SCAN+rVV10": {"on_each_member's_sign": {"agree": 12, "disagree": 0}, "on_each_pair's_order": {"agree": 65, "disagree": 0, "too_close_to_tell": 1}, "mean_difference": 0.0583, "mean_absolute_difference_as_percent_of_the_mean_size": 3.6, "mean_absolute_difference_in_changes_between_members_as_percent_of_their_mean_size": 7.1}, "rev-vdW-DF2 against r²SCAN+rVV10": {"on_each_member's_sign": {"agree": 11, "disagree": 1}, "on_each_pair's_order": {"agree": 63, "disagree": 1, "too_close_to_tell": 2}, "mean_difference": 0.5, "mean_absolute_difference_as_percent_of_the_mean_size": 19.9, "mean_absolute_difference_in_changes_between_members_as_percent_of_their_mean_size": 11.3}, "ωB97M-V against r²SCAN+rVV10": {"on_each_member's_sign": {"agree": 11, "disagree": 0, "too_close_to_tell": 1}, "on_each_pair's_order": {"agree": 65, "disagree": 0, "too_close_to_tell": 1}, "mean_difference": 0.0625, "mean_absolute_difference_as_percent_of_the_mean_size": 3.4, "mean_absolute_difference_in_changes_between_members_as_percent_of_their_mean_size": 7.3}, "RPBE against r²SCAN+rVV10": {"on_each_member's_sign": {"agree": 11, "disagree": 1}, "on_each_pair's_order": {"agree": 62, "disagree": 3, "too_close_to_tell": 1}, "mean_difference": 1.5, "mean_absolute_difference_as_percent_of_the_mean_size": 59.6, "mean_absolute_difference_in_changes_between_members_as_percent_of_their_mean_size": 24.5}}}]}